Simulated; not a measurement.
{"formula": "Ca3B2S6", "space_group": "C2/c", "property": "elastic stiffness", "method": {"name": "r²SCAN, from the stresses under strains of about 1% with the atoms relaxed, at 0 K", "program": "dft", "known_error": "In our tests of r²SCAN on semiconductors and insulators without moments, the bulk modulus was typically 6% from the measured one (167 crystals), and the shear modulus 4%, mostly too high (57)."}, "notes": ["The constants are the independent ones, in Voigt's notation, with x along a and y in the plane of a and b.", "The first three moduli are a polycrystal's, as Hill's means of Reuss's and Voigt's bounds, and they give the sound speeds and the Debye temperature. The hydrostatic bulk modulus is a single crystal's, in the limit of zero pressure. The minimum conductivity is Cahill's estimate of what vibrations alone would carry in the same solid fully disordered, at high temperature, and isn't the crystal's.", "An elastically stable crystal can still have unstable vibrations.", "The remaining notes are on the crystal's structure and ground state.", "The gap in r²SCAN is typically 20 to 30% too narrow, by our tests."], "values": {"bulk_modulus_GPa": 44.9, "shear_modulus_GPa": 22.1, "young_modulus_GPa": 57.0, "poisson_ratio": 0.29, "elastically_stable": true, "elastic_constants_GPa": {"C11": 64.2, "C12": 29.4, "C13": 35.7, "C22": 93.8, "C23": 28.1, "C33": 63.3, "C44": 17.4, "C55": 38.0, "C66": 23.1, "C15": 3.7, "C25": -13.4, "C35": -0.2, "C46": -6.2}, "density_g_per_cm3": 2.44, "hydrostatic_bulk_modulus_GPa": 44.5, "bulk_modulus_bounds_GPa": [44.5, 45.3], "shear_modulus_bounds_GPa": [20.0, 24.2], "universal_anisotropy_index": 1.1, "bulk_over_shear_modulus": 2.03, "young_moduli_along_x_y_z_GPa": [40.8, 71.6, 41.7], "linear_compressibilities_along_x_y_z_per_TPa": [8.03, 5.71, 8.74], "longitudinal_sound_speed_km_per_s": 5.52, "transverse_sound_speed_km_per_s": 3.01, "mean_sound_speed_km_per_s": 3.36, "debye_temperature_K": 364, "minimum_lattice_thermal_conductivity_W_per_m_K": 0.85}, "structure": {"cell": {"a": 9.696, "b": 6.46, "c": 14.965, "beta": 103.73}, "sites": [["Ca", "4e", 0, 0.0265, 0.25], ["Ca", "8f", 0.1627, 0.479, 0.5869], ["B", "8f", 0.1392, 0.3862, 0.8655], ["S", "8f", 0.0703, 0.1878, 0.9305], ["S", "8f", 0.1102, 0.346, 0.3941], ["S", "8f", 0.226, 0.2904, 0.7793]], "relaxed_in": "r²SCAN", "starting_structure": "a guess, made by putting other elements into another crystal's structure, and relaxing or resizing it with learned potentials"}, "ground_state": {"method": "r²SCAN", "program": "dft", "energy_above_hull_meV_per_atom": 35, "magnetic_order": "none"}, "run_times": {"this_property": ["r²SCAN relaxation in a fixed cell for the elastic constants, 9 runs (22 atoms, 42 k-points): from 11 s (3 steps) to 23 s (6 steps) on 16 vCPUs (AMD EPYC), summing to 2.6 min."]}}